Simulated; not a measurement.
{"material": "P4₂/mnm IrO₂(110) on Fm-3m K₂PtCl₆(100)", "family": "metals on semiconductors and insulators", "design": {"substrate": "K2PtCl6", "film": "IrO2", "fit": 1}, "method": "One abrupt interface between two stoichiometric slabs in vacuum, at 0 K, with the film strained to the substrate. Indices are on the axes of each space group's standard setting. Each crystal was relaxed beforehand in r²SCAN+rVV10 in VASP. The learned potential PET-MAD ranked its faces and endings, and with D3 chose the arrangement, and but for magnetic metals and some other magnets set the film's thinning and inner displacements and each slab's far face, which DFT holds as they are. r²SCAN+rVV10 in our DFT code (PAW, 480 eV, dipole correction) relaxed up to 6 Å on each side of the interface, and the same atoms of each slab alone, for up to three pairs of endings. The values are those of the pair with the highest work of separation less the cost of its two cuts, which is the potential's less what the bare slabs gain in DFT. Band edges are those of the unstrained bulk crystals in HSE06, plus any spin–orbit shift from r²SCAN in VASP, lined up by the atoms' potentials in each slab's middle, and followed to the interface along any field there.", "check_against_measurements": {"summary": "The barriers were compared with published measurements on 249 pairs, whatever face was measured and with a pair's two barriers related by its measured gap, and were 0.45 eV off for electrons and 0.53 for holes (root mean square), with the largest misses on wide gaps. Their differences between two substrates under one metal beat predicting none, though for electrons only narrowly without the gaps of over 5 eV, but those between two metals on one substrate didn't: they were 0.44 eV off against 0.38, though 70% of those measured at 0.2 eV or more had the right sign. The works were compared with those of 62 pairs, mostly from liquid drops on ceramics or glass and then raised by 28% (the median by which the solid metals' calculated surface energies exceed their liquids' measured surface tensions), and were 0.76 J/m² too high on average, most of all on nitrides, SiC and diamond, and their differences were worse than predicting none (1.04 against 0.54 J/m²). The dipole is unchecked. Where two metals' barriers were calculated to differ by 0.65 eV or more, the measured difference was typically a third of that, so a ranking of metals is the calculation's, and may not hold in real contacts. The 25 electron barriers that were calculated at 0.6 eV or less, with 1.5 eV or more for holes, were 0.5 eV too low on average. About a fifth of the library was added after this comparison: most of its magnets, ordered alloys and semimetals, every crystal of over 24 atoms, and those with Pr, Nd or a noble gas. Eleven electron barriers with those metals, seven of them Cr's, were then 0.77 eV off, or 0.43 without Cr on BN, which was 2.2 eV too low. Three more were stopped unfinished.", "properties": {"electron barrier": {"bar": "missed, with an error in a change of substrate of 0.63 eV, against a bar of 0.40 and 1.31 for predicting no change", "least_change_taken_as_resolved": "0.65 eV"}, "hole barrier": {"bar": "missed, with an error in a change of substrate of 0.80 eV, against a bar of 0.40 and 1.71 for predicting no change", "least_change_taken_as_resolved": "0.8 eV"}}, "failed": {"a barrier's change between two metals on one substrate": "an error of 0.44 eV, against a bar of 0.40 and 0.38 for predicting no change", "work of separation": "an error in a change of 1.04 J/m², against a bar of 0.45 and 0.54 for predicting no change"}}, "known_limit": "Against measurements of liquid metals on crystals with a gap, this method's works of separation did worse than predicting no change. They are those of ideal, clean faces, and can be many times the measured ones, above all on diamond, SiC and nitrides. Our DFT code often warns that a k-mesh, which is shifted off Γ, lacks the crystal's symmetry. For 107 bulk crystals with that warning, the HSE06 gaps were within 0.1 eV of VASP's. Its effect on the slabs is untested.", "warnings": ["Nothing tests how far the two crystals would react in time, or whether this interface could be grown. Other faces, endings or oxygen contents can give very different values."], "caution": "Some of these results are doubtful; see the notes after them.", "substrate": {"formula": "K2PtCl6", "space_group": "Fm-3m", "lattice_lengths_A": [9.662, 9.662, 9.662], "face": "(100)", "cells_in_the_ending": 1, "outer_planes_before_relaxing": "KCl, PtCl₄ at 2.4 Å (the cut goes through a plane of K₂Cl₂, and leaves it partly filled, with KCl)", "on_the_relaxed_bare_face": "each element's outermost atom lies at a depth of 0.0 Å for Cl, 0.5 Å for K and 2.3 Å for Pt", "hse06_gap_eV": 2.92, "r2scan_rvv10_gap_without_spin_orbit_coupling_eV": 1.95, "spin_orbit_coupling_included": true, "bare_ionisation_energy_eV": 6.53, "bare_electron_affinity_eV": 3.61}, "film": {"formula": "IrO2", "space_group": "P4_2/mnm", "lattice_lengths_A": [4.47, 4.47, 3.159], "face": "(110)", "cells_in_the_ending": 1, "outer_planes_before_relaxing": "O, Ir₂O₂ at 1.2 Å, O at 2.4 Å", "on_the_relaxed_bare_face": "each element's outermost atom lies at a depth of 0.0 Å for O and 1.2 Å for Ir", "note": "The lattice lengths are the unstrained crystal's, and the bare levels the strained film's.", "bare_work_function_eV": 6.01}, "fit": "5 cells of IrO₂(110) on 2 of K₂PtCl₆(100), with [1-11] along [011], in 93.3 Å² and 192 atoms; the film is strained by −3.3% and −3.3% in the plane and +1.5% along its normal", "values": {"electron_barrier_eV": 0.61, "hole_barrier_eV": 2.32, "work_of_separation_J_per_m2": 0.71, "shortest_distance_across_A": 2.3, "interface_dipole_eV": 1.8}, "standard_errors": {}, "definitions": {"electron_barrier_eV": "The substrate's conduction edge less the Fermi level.", "hole_barrier_eV": "The Fermi level less the substrate's valence edge.", "work_of_separation_J_per_m2": "The energy to part the interface into two relaxed slabs, with the film still strained.", "shortest_distance_across_A": "The shortest distance between an atom of the substrate and one of the film.", "interface_dipole_eV": "How far joining raises the film's levels against the substrate's, from where a common vacuum level puts them."}, "search": ["the learned potential PET-MAD, with D3's dispersion, relaxed 32 placings, and has a work of separation of 0.55 J/m² for this one", "K₂PtCl₆ ends, before relaxing and in one cell of its face, in KCl, PtCl₄ at 2.4 Å (the cut goes through a plane of K₂Cl₂, and leaves it partly filled, with KCl)", "IrO₂ ends, before relaxing and in one cell of its face, in O, Ir₂O₂ at 1.2 Å, O at 2.4 Å"], "other_endings": [], "bonding": "shortest distance across 2.30 Å (Ir–Cl, the film's atom first); contacts within 1.17 times their covalent radii and 0.7 Å of both atoms' shortest: Ir–Cl 3.2 per nm² at 2.30–2.41 Å, O–K 4.3 per nm² at 2.56–2.87 Å", "structure": {"cell_A": [[6.832, 0.0, 0.0], [0.0, 13.664, 0.0], [0.0, 0.0, 46.08]], "symbols": "K Cl Pt Cl Cl Cl Cl Cl K K Cl Pt Cl Cl Cl Cl Cl K K Cl Pt Cl Cl Cl Cl Cl K K Cl Pt Cl Cl Cl Cl Cl K K Cl Pt Cl Cl Cl Cl Cl K K Cl Pt Cl Cl Cl Cl Cl K K Cl Pt Cl Cl Cl Cl Cl K K Cl Pt Cl Cl Cl Cl Cl K O Ir Ir O O O O Ir Ir O O O O Ir Ir O O O O Ir Ir O O O O Ir Ir O O O O Ir Ir O O O O Ir Ir O O O O Ir Ir O O O O Ir Ir O O O O Ir Ir O O O O Ir Ir O O O O Ir Ir O O O O Ir Ir O O O O Ir Ir O O O O Ir Ir O O O O Ir Ir O O O O Ir Ir O O O O Ir Ir O O O O Ir Ir O O O O Ir Ir O O O", "substrate_atoms": 72, "positions_from_the_learned_potential_A": [[3.36, 13.66, 7.14], [3.39, 3.41, 6.68], [3.42, 3.41, 9.04], [1.75, 5.04, 9.09], [5.08, 1.77, 9.05], [1.77, 1.76, 9.1], [5.06, 5.06, 9.05], [3.44, 3.41, 11.36], [0.0, 3.41, 11.47], [3.42, 13.66, 11.54], [6.83, 13.66, 11.59], [0.0, 0.0, 13.92], [5.19, 1.65, 13.92], [1.65, 5.19, 13.92], [5.19, 5.19, 13.92], [1.65, 1.65, 13.92], [0.0, 0.0, 16.25], [3.42, 13.66, 16.34], [-0.0, 3.42, 16.34], [3.42, 3.42, 16.43], [3.42, 3.42, 18.75], [1.77, 5.06, 18.75], [5.06, 1.77, 18.75], [1.77, 1.77, 18.75], [5.06, 5.06, 18.75], [3.39, 3.46, 21.09], [0.05, 3.27, 21.19], [3.33, 6.9, 20.98], [0.21, 13.16, 21.7], [6.53, 0.09, 23.86], [4.99, 1.64, 23.05], [2.24, 5.5, 23.44], [6.26, 4.57, 24.69], [1.39, 1.69, 23.73], [1.17, 7.18, 26.09], [3.45, 3.56, 25.24], [3.36, 6.83, 7.14], [3.39, 10.24, 6.68], [3.42, 10.24, 9.04], [1.75, 11.88, 9.09], [5.08, 8.6, 9.05], [1.77, 8.6, 9.1], [5.06, 11.9, 9.05], [3.44, 10.25, 11.36], [0.0, 10.24, 11.47], [3.42, 6.83, 11.54], [6.83, 6.83, 11.59], [-0.0, 6.83, 13.92], [5.19, 8.48, 13.92], [1.65, 12.02, 13.92], [5.19, 12.02, 13.92], [1.65, 8.48, 13.92], [-0.0, 6.83, 16.25], [3.42, 6.83, 16.34], [-0.0, 10.25, 16.34], [3.42, 10.25, 16.43], [3.42, 10.25, 18.75], [1.77, 11.89, 18.75], [5.06, 8.6, 18.75], [1.77, 8.6, 18.75], [5.06, 11.89, 18.75], [3.44, 10.25, 21.11], [6.69, 10.11, 20.94], [3.37, 13.55, 21.18], [6.5, 6.27, 21.66], [0.23, 6.6, 23.88], [4.94, 7.54, 24.06], [1.27, 12.26, 24.71], [4.82, 12.17, 23.87], [1.3, 8.59, 23.2], [5.22, 1.2, 26.14], [6.26, 9.85, 25.2], [3.55, 12.45, 39.4], [6.3, 11.07, 38.11], [4.25, 0.14, 38.21], [5.94, 12.96, 38.26], [1.2, 11.91, 38.21], [3.59, 12.43, 36.91], [6.34, 11.05, 36.17], [3.6, 12.42, 34.95], [0.18, 12.42, 34.95], [1.86, 11.58, 34.94], [5.34, 13.26, 34.96], [6.33, 11.05, 33.69], [3.6, 12.42, 32.98], [6.34, 11.06, 31.74], [4.29, 0.13, 31.72], [5.97, 12.95, 31.69], [1.23, 11.89, 31.79], [3.54, 12.45, 30.49], [6.41, 11.02, 29.8], [3.66, 12.4, 28.56], [0.25, 12.39, 28.52], [1.94, 11.55, 28.32], [5.4, 13.22, 28.65], [6.29, 11.08, 27.34], [4.91, 1.52, 39.4], [0.84, 0.14, 38.11], [5.62, 2.87, 38.21], [0.47, 2.03, 38.26], [2.57, 0.98, 38.21], [4.96, 1.5, 36.91], [0.88, 0.12, 36.17], [4.97, 1.49, 34.95], [1.55, 1.49, 34.95], [3.23, 0.65, 34.94], [6.7, 2.33, 34.96], [0.87, 0.12, 33.69], [4.97, 1.49, 32.98], [0.88, 0.12, 31.74], [5.65, 2.84, 31.72], [0.51, 2.01, 31.69], [2.61, 0.97, 31.77], [4.91, 1.53, 30.46], [0.97, 0.07, 29.8], [5.05, 1.44, 28.46], [1.61, 1.45, 28.52], [3.3, 0.62, 28.39], [6.76, 2.3, 28.58], [0.9, 0.1, 27.35], [6.28, 4.25, 39.4], [2.2, 2.87, 38.11], [0.16, 5.61, 38.21], [1.84, 4.76, 38.26], [3.94, 3.72, 38.21], [6.32, 4.23, 36.91], [2.25, 2.85, 36.17], [6.33, 4.22, 34.95], [2.92, 4.22, 34.95], [4.6, 3.38, 34.94], [1.24, 5.06, 34.96], [2.23, 2.86, 33.69], [6.34, 4.22, 32.98], [2.25, 2.86, 31.73], [0.19, 5.59, 31.71], [1.87, 4.75, 31.67], [3.98, 3.69, 31.76], [6.28, 4.24, 30.49], [2.3, 2.82, 29.79], [6.39, 4.2, 28.54], [2.97, 4.19, 28.51], [4.66, 3.36, 28.37], [1.29, 5.04, 28.52], [2.23, 2.84, 27.32], [0.82, 6.98, 39.4], [3.57, 5.61, 38.11], [1.52, 8.34, 38.21], [3.21, 7.49, 38.26], [5.3, 6.45, 38.21], [0.86, 6.96, 36.91], [3.61, 5.58, 36.17], [0.87, 6.96, 34.95], [4.28, 6.95, 34.95], [5.96, 6.11, 34.94], [2.61, 7.79, 34.96], [3.6, 5.59, 33.69], [0.87, 6.95, 32.98], [3.62, 5.58, 31.73], [1.54, 8.31, 31.71], [3.23, 7.47, 31.68], [5.34, 6.43, 31.75], [0.84, 6.96, 30.44], [3.68, 5.53, 29.78], [0.91, 6.94, 28.45], [4.33, 6.93, 28.5], [6.0, 6.07, 28.35], [2.65, 7.78, 28.6], [3.62, 5.56, 27.3], [2.18, 9.72, 39.4], [4.94, 8.34, 38.11], [2.89, 11.07, 38.21], [4.57, 10.23, 38.26], [6.67, 9.18, 38.21], [2.22, 9.7, 36.91], [4.98, 8.32, 36.17], [2.24, 9.69, 34.95], [5.65, 9.69, 34.95], [0.5, 8.85, 34.94], [3.97, 10.53, 34.96], [4.96, 8.32, 33.69], [2.24, 9.68, 32.98], [4.97, 8.32, 31.73], [2.91, 11.06, 31.73], [4.59, 10.21, 31.68], [6.7, 9.16, 31.76], [2.17, 9.73, 30.51], [5.02, 8.28, 29.78], [2.28, 9.66, 28.58], [5.69, 9.67, 28.54], [0.55, 8.85, 28.44], [4.01, 10.51, 28.55], [4.95, 8.35, 27.31]], "relaxed_positions_A": [[3.36, 13.66, 7.14], [3.39, 3.41, 6.68], [3.42, 3.41, 9.04], [1.75, 5.04, 9.09], [5.08, 1.77, 9.05], [1.77, 1.76, 9.1], [5.06, 5.06, 9.05], [3.44, 3.41, 11.36], [0.0, 3.41, 11.47], [3.42, 13.66, 11.54], [6.83, 13.66, 11.59], [0.0, 0.0, 13.92], [5.19, 1.65, 13.92], [1.65, 5.19, 13.92], [5.19, 5.19, 13.92], [1.65, 1.65, 13.92], [0.0, 0.0, 16.25], [3.42, 13.66, 16.34], [0.0, 3.42, 16.34], [3.42, 3.42, 16.43], [3.42, 3.42, 18.75], [1.77, 5.06, 18.75], [5.06, 1.77, 18.75], [1.77, 1.77, 18.75], [5.06, 5.06, 18.75], [3.37, 3.42, 21.07], [0.24, 3.04, 21.12], [3.32, 6.86, 21.18], [0.18, 13.44, 21.28], [6.63, 0.02, 23.66], [5.16, 1.72, 23.11], [1.8, 5.22, 23.46], [6.59, 4.26, 25.95], [1.54, 1.54, 23.76], [1.17, 7.31, 26.03], [3.66, 3.69, 25.12], [3.36, 6.83, 7.14], [3.39, 10.24, 6.68], [3.42, 10.24, 9.04], [1.75, 11.88, 9.09], [5.08, 8.6, 9.05], [1.77, 8.6, 9.1], [5.06, 11.9, 9.05], [3.44, 10.25, 11.36], [0.0, 10.24, 11.47], [3.42, 6.83, 11.54], [6.83, 6.83, 11.59], [0.0, 6.83, 13.92], [5.19, 8.48, 13.92], [1.65, 12.02, 13.92], [5.19, 12.02, 13.92], [1.65, 8.48, 13.92], [0.0, 6.83, 16.25], [3.42, 6.83, 16.34], [0.0, 10.25, 16.34], [3.42, 10.25, 16.43], [3.42, 10.25, 18.75], [1.77, 11.89, 18.75], [5.06, 8.6, 18.75], [1.77, 8.6, 18.75], [5.06, 11.89, 18.75], [3.39, 10.23, 21.1], [6.79, 10.44, 21.02], [3.34, 13.66, 21.29], [5.51, 5.09, 22.68], [-0.14, 6.18, 24.33], [4.62, 7.09, 24.79], [1.25, 11.94, 24.17], [4.84, 12.19, 23.63], [0.3, 7.97, 22.83], [5.05, 1.17, 26.16], [5.98, 9.8, 25.1], [3.63, 12.53, 39.35], [6.39, 11.15, 38.07], [4.34, 0.22, 38.16], [6.02, 13.04, 38.22], [1.29, 11.99, 38.17], [3.67, 12.5, 36.87], [6.43, 11.13, 36.13], [3.69, 12.5, 34.91], [0.27, 12.5, 34.9], [1.95, 11.66, 34.9], [5.42, 13.33, 34.92], [6.41, 11.13, 33.65], [3.69, 12.49, 32.94], [6.42, 11.13, 31.67], [4.37, 0.21, 31.68], [6.05, 13.02, 31.66], [1.32, 11.97, 31.7], [3.6, 12.53, 30.44], [6.46, 11.13, 29.72], [3.72, 12.49, 28.53], [0.31, 12.49, 28.44], [1.99, 11.64, 28.35], [5.46, 13.31, 28.57], [6.42, 11.14, 27.24], [5.0, 1.59, 39.35], [0.92, 0.22, 38.07], [5.7, 2.95, 38.16], [0.56, 2.1, 38.22], [2.65, 1.06, 38.17], [5.04, 1.57, 36.87], [0.96, 0.19, 36.13], [5.05, 1.57, 34.91], [1.63, 1.56, 34.9], [3.31, 0.72, 34.9], [6.79, 2.4, 34.92], [0.95, 0.2, 33.65], [5.05, 1.56, 32.94], [0.95, 0.2, 31.67], [5.73, 2.94, 31.67], [0.58, 2.09, 31.66], [2.68, 1.05, 31.69], [5.04, 1.59, 30.43], [0.99, 0.19, 29.71], [5.08, 1.53, 28.43], [1.66, 1.55, 28.44], [3.34, 0.71, 28.49], [6.82, 2.39, 28.42], [1.0, 0.18, 27.23], [6.36, 4.33, 39.35], [2.29, 2.95, 38.07], [0.24, 5.68, 38.16], [1.92, 4.84, 38.22], [4.02, 3.79, 38.17], [6.41, 4.31, 36.87], [2.33, 2.93, 36.13], [6.42, 4.3, 34.91], [3.0, 4.3, 34.9], [4.68, 3.46, 34.9], [1.32, 5.14, 34.92], [2.32, 2.93, 33.65], [6.42, 4.29, 32.94], [2.32, 2.93, 31.67], [0.27, 5.66, 31.66], [1.95, 4.82, 31.65], [4.05, 3.77, 31.69], [6.39, 4.3, 30.38], [2.34, 2.92, 29.71], [6.44, 4.3, 28.36], [3.03, 4.28, 28.44], [4.7, 3.44, 28.37], [1.35, 5.13, 28.44], [2.35, 2.91, 27.22], [0.9, 7.06, 39.35], [3.65, 5.68, 38.07], [1.61, 8.42, 38.16], [3.29, 7.57, 38.22], [5.38, 6.52, 38.17], [0.94, 7.04, 36.87], [3.7, 5.66, 36.13], [0.95, 7.03, 34.91], [4.37, 7.03, 34.9], [6.05, 6.19, 34.9], [2.69, 7.87, 34.92], [3.68, 5.66, 33.65], [0.96, 7.03, 32.94], [3.69, 5.66, 31.66], [1.63, 8.38, 31.67], [3.32, 7.55, 31.65], [5.42, 6.5, 31.68], [0.94, 7.03, 30.4], [3.72, 5.65, 29.7], [0.98, 7.03, 28.41], [4.39, 7.02, 28.43], [6.07, 6.19, 28.38], [2.72, 7.87, 28.48], [3.7, 5.64, 27.22], [2.26, 9.79, 39.35], [5.02, 8.41, 38.07], [2.97, 11.15, 38.16], [4.66, 10.3, 38.22], [6.75, 9.26, 38.17], [2.31, 9.77, 36.87], [5.06, 8.39, 36.13], [2.32, 9.76, 34.91], [5.73, 9.76, 34.9], [0.58, 8.92, 34.9], [4.06, 10.6, 34.92], [5.05, 8.4, 33.65], [2.32, 9.76, 32.94], [5.05, 8.39, 31.67], [3.0, 11.13, 31.69], [4.68, 10.29, 31.65], [6.78, 9.24, 31.69], [2.26, 9.79, 30.44], [5.07, 8.38, 29.71], [2.35, 9.76, 28.51], [5.76, 9.76, 28.47], [0.61, 8.93, 28.44], [4.08, 10.6, 28.44], [5.03, 8.44, 27.25]], "largest_force_eV_per_A": 0.048}, "notes_on_the_results": {"warnings": ["K₂PtCl₆'s bare levels, and so the dipole, are those of its partly filled plane, and may be far from a real surface's. So may the line-up, where the crystals hardly bond.", "The joined cell has rearranged, moving an atom of K in K₂PtCl₆ by 3.3 Å, and another search could end elsewhere.", "The crystals have begun to react or mix, and the values include that. These atoms have lost at least half of their shortest bonds to their own crystal, and are bonded to the other: 1 Cl of K₂PtCl₆ (from Pt to Ir)."]}, "run_times": ["structure search with the learned potential PET-MAD and D3 (192 atoms): 638 s on 16 vCPUs (AMD EPYC).", "r²SCAN+rVV10 potentials and edges of a bulk crystal in our DFT code (9 atoms): 11 s on 16 vCPUs (AMD EPYC).", "HSE06 band edges of a bulk crystal in our DFT code (9 atoms): 14 s on 16 vCPUs (AMD EPYC).", "r²SCAN+rVV10 relaxation of a slab in our DFT code, 3 runs (72 to 192 atoms): 180 to 1,995 s each on 16 vCPUs (Intel Xeon).", "r²SCAN+rVV10 single point of a slab in our DFT code (192 atoms): 447 s on 60 vCPUs (Intel Xeon).", "r²SCAN+rVV10 single point of a slab in our DFT code, 2 runs (72 to 120 atoms): 63 to 167 s each on 16 vCPUs (Intel Xeon)."]}